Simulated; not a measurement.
{"property": "nucleation of a metal on a surface: a small cluster, flat against heaped", "metal": "Mo", "atoms": 2, "substrate": "bare TaC(100)", "series": ["Mo clusters on bare TaC(100), by the number of atoms", "Clusters of 2 atoms on bare TaC(100), by the metal", "Clusters of 2 Mo atoms, by the substrate"], "slab": "The slab was cut from the bulk crystal, with 4 atomic layers. The lowest 2 are held at the bulk's places. Its cell has 104 atoms. ", "method": "Plane-wave PAW DFT, with a dipole correction, a 3×3 k-mesh and 0.15 eV of Gaussian smearing, from which the energies are extrapolated to none. r²SCAN+rVV10 (cutoff 450 eV) chose the structures. RPBE (420 eV) and PBEsol (420 eV) relaxed those again wherever they give a value, with no wider search. All are on r²SCAN+rVV10's lattice. In the DFT code each final energy had a search for lower electronic states with collinear spins, which doesn't try every magnetic order. There is no spin–orbit, zero-point or thermal term, and no vibrations were calculated. The free atom is in each method's lowest state, which needn't be the real atom's.", "search": "The learned potentials PET-MAD-S v1.6.0 and PET-OMat-S v1.0.0 (with D3) and a third one relaxed 350 random, grown and altered starts, and any that split or came within 4.3 Å of its periodic image was dropped. r²SCAN+rVV10 at 450 eV on a 2×2 k-mesh shifted off Γ began to relax 5 of their low structures, and went on with 2, of which 1 had the full settings. A potential also chose some of the relaxations' steps, but every structure here ends on DFT's own forces (at most 0.06 eV/Å, or 0.08 in the other relaxed methods).", "definitions": "A cluster is heaped if an atom sits on top of others, or stands over 1.2 Å above one and clearly further from the slab, so an upright one counts. Any other is called flat, and can be tilted, puckered or even three-dimensional. Either may be a saddle. One under which a bond of the slab has parted counts apart, as reacted. Reactions, alloying and defects weren't searched for. But for their difference, the energies are of the lower of flat and heaped, and a positive binding is a gain.", "known_errors": "This method missed our own marks against measurements. In r²SCAN+rVV10, dimers' binding on metals had a median error of 47% (0.09 eV; always guessing the measured median gives 34%), too strong in 6 of 14, with the right sign in 10 of 11 changes over 0.1 eV. Lone atoms' binding, nearly all on metals, had a median error of 26% (0.53 eV; always guessing the measured median gives 15%), too strong in 21 of 26, with the right sign in 48 of 62 changes over 0.1 eV. Whether the flat cluster of six is the lower gave the observed wetting in 50 of 59 pairs, and wrongly said 'wets' in 9 and 'does not wet' in 0, while guessing that metals alone are wetted gets 50. No nitride, silica or passivated face was among these. A search of twice the effort from another seed, on 25 random pairs of this sort, ended over 0.1 eV lower for 8 of 129 structures and as much higher for 1 (by at most 1.2 eV, or 11% of that one's binding against free atoms). It found 6 forms that the first hadn't, and missed 3. With a denser mesh (and a metal one layer thicker) or a wider sheet, the binding per atom of 12 clusters of four against free atoms moved by at most 0.09 eV (2%). Heaped less flat moved by at most 0.11 eV (10% of its mean size), but for one case whose new search missed the lowest heap, by 2.0 eV.", "energies_eV": {"binding per atom, against lone adatoms": {"r²SCAN+rVV10": 0.89, "RPBE": 0.98, "PBEsol": 1.14}, "binding of the last atom, against a lone adatom": {"r²SCAN+rVV10": 1.79, "RPBE": 1.96, "PBEsol": 2.27}, "energy per atom over the bulk metal": {"r²SCAN+rVV10": 2.09, "RPBE": 1.87, "PBEsol": 1.99}, "binding per atom, against free atoms": {"r²SCAN+rVV10": 3.9, "RPBE": 3.78, "PBEsol": 5.13}}, "agreement_on_the_sign": {"binding per atom, against lone adatoms": "all 3 methods agree"}, "forms_not_found": {"heaped": "The potentials' search gave no heaped structure, so DFT tried none."}, "structures_in_r²SCAN+rVV10": {"surface_cell_ang": [[11.35, 0.0], [0.0, 11.35]], "flat": {"shape": "a line", "raised_atoms": 0, "distances_between_neighbours_ang": [2.23], "each_atom's_nearest_in_the_slab_ang": ["C 1.99", "C 1.99"], "heights_over_the_clean_slab's_highest_atom_but_H_ang": [1.89, 1.89], "largest_move_of_a_slab_atom_but_H_ang": 0.17, "bader_charge_e": 0.25, "atoms'_Hirshfeld_moments_muB": [0.1, 0.1], "moment_of_the_cell_muB": 0.4, "work_function_eV": 3.35, "binding_within_the_cluster_lifted_off_and_frozen_eV": 2.28, "binding_of_that_frozen_cluster_to_the_slab_eV": 5.51, "distance_to_its_periodic_image_ang": 9.6, "atoms_from_its_middle_ang": ["Mo -0.62 -0.93 0.00", "Mo 0.62 0.93 0.00"], "nearest_slab_atoms_ang": ["C -0.86 -1.29 -1.95", "C 0.86 1.29 -1.95", "Ta 1.42 -0.95 -1.97", "Ta -1.42 0.95 -1.97", "Ta 3.11 1.76 -2.03", "Ta -3.11 -1.76 -2.03", "Ta 0.44 3.55 -2.04", "Ta -0.44 -3.56 -2.03"]}}, "lone_adatom": {"binding_against_the_free_atom_eV": {"r²SCAN+rVV10": 3.0, "RPBE": 2.8, "PBEsol": 3.99}, "in_r²SCAN+rVV10": {"each_atom's_nearest_in_the_slab_ang": ["C 1.89"], "heights_over_the_clean_slab's_highest_atom_but_H_ang": [1.77], "largest_move_of_a_slab_atom_but_H_ang": 0.13, "bader_charge_e": 0.08, "atoms'_Hirshfeld_moments_muB": [1.2], "moment_of_the_cell_muB": 0.7, "work_function_eV": 3.29}}, "free_atom's_unpaired_electrons": {"r²SCAN+rVV10": 6.0, "RPBE": 6.0, "PBEsol": 6.0}, "bulk_metal_cohesive_energy_eV": {"r²SCAN+rVV10": 5.99, "RPBE": 5.65, "PBEsol": 7.12}, "clean_slab_in_r²SCAN+rVV10": {"work_function_eV": 3.57}, "run_times": ["relaxations with a learned potential, and not DFT, 5 runs (105 to 106 atoms): 1 to 10 s each on one shared H100.", "search for a cluster's structures on the learned potential PET-MAD-S v1.6.0, 2 runs (105 to 106 atoms): 143 to 388 s each on 8 vCPUs (AMD EPYC, Intel Xeon).", "search for a cluster's structures on the learned potential PET-OMat-S v1.0.0, 2 runs (105 to 106 atoms): 146 to 290 s each on 8 vCPUs (AMD EPYC).", "r²SCAN+rVV10 points of a first look at a cluster, in the DFT code, 5 runs (105 to 106 atoms): 214 to 686 s each on 16 vCPUs (AMD EPYC, Intel Xeon).", "r²SCAN+rVV10 points of a first look at a cluster (first steps chosen on PET-MAD-S v1.6.0, corrected to them), in the DFT code, 3 runs (105 to 106 atoms): 314 to 412 s each on 16 vCPUs (AMD EPYC, Intel Xeon).", "r²SCAN+rVV10 points of a first look at a cluster (first steps chosen on PET-OMat-S v1.0.0, corrected to them), in the DFT code, 3 runs (105 to 106 atoms): 270 to 443 s each on 16 vCPUs (AMD EPYC, Intel Xeon).", "r²SCAN+rVV10 points that relax a cluster (first steps chosen on PET-MAD-S v1.6.0, corrected to them), in the DFT code (106 atoms): 336 s on 8 vCPUs (AMD EPYC).", "r²SCAN+rVV10 points that relax a cluster, with the search for lower states (first steps chosen on PET-MAD-S v1.6.0, corrected to them), in the DFT code (106 atoms): 1,653 s on 32 vCPUs (AMD EPYC).", "RPBE points that relax a cluster, with the search for lower states (first steps chosen on PET-MAD-S v1.6.0, corrected to them), in the DFT code (106 atoms): 675 s on 32 vCPUs (AMD EPYC).", "PBEsol points that relax a cluster, with the search for lower states (first steps chosen on PET-MAD-S v1.6.0, corrected to them), in the DFT code (106 atoms): 291 s on 32 vCPUs (AMD EPYC).", "r²SCAN+rVV10 single points of a cluster lifted off its slab, with the search for lower states, in the DFT code (2 atoms): 103 s on 8 vCPUs (Intel Xeon).", "r²SCAN+rVV10 relaxation of a clean slab (104 atoms): 1,177 s on 16 vCPUs (AMD EPYC).", "test of whether clusters break a slab's bonds, on the learned potential PET-MAD-S v1.6.0 (108 atoms): 351 s on 4 vCPUs (AMD EPYC).", "test of whether clusters break a slab's bonds, on the learned potential PET-OMat-S v1.0.0 (108 atoms): 239 s on 4 vCPUs (AMD EPYC).", "drawing of a cluster's random starts, 14 runs (105 to 110 atoms): 2 to 5 s each on 4 vCPUs (AMD EPYC).", "r²SCAN+rVV10 points that relax a cluster (first steps chosen on PET-OMat-S v1.0.0, corrected to them), in the DFT code (105 atoms): 191 s on 16 vCPUs (Intel Xeon).", "r²SCAN+rVV10 points that relax a cluster, with the search for lower states (first steps chosen on PET-OMat-S v1.0.0, corrected to them), in the DFT code (105 atoms): 1,319 s on 32 vCPUs (Intel Xeon).", "RPBE relaxation of a clean slab, 2 runs (104 atoms): 43 to 928 s each on 16 vCPUs (AMD EPYC, Intel Xeon).", "RPBE points that relax a cluster, with the search for lower states (first steps chosen on PET-OMat-S v1.0.0, corrected to them), in the DFT code (105 atoms): 310 s on 32 vCPUs (AMD EPYC).", "PBEsol relaxation of a clean slab, 2 runs (104 atoms): 40 to 689 s each on 16 vCPUs (AMD EPYC, Intel Xeon).", "PBEsol points that relax a cluster, with the search for lower states (first steps chosen on PET-OMat-S v1.0.0, corrected to them), in the DFT code (105 atoms): 486 s on 32 vCPUs (Intel Xeon).", "r²SCAN+rVV10 single point of a clean slab, with the search for lower states, in the DFT code (104 atoms): 771 s on 16 vCPUs (AMD EPYC).", "r²SCAN+rVV10 states of a free atom in the DFT code (1 atoms): 25 s on 8 vCPUs (AMD EPYC).", "r²SCAN+rVV10 relaxation of a bulk metal in the DFT code (1 atoms): 9 s on 8 vCPUs (AMD EPYC).", "RPBE single point of a clean slab, with the search for lower states, in the DFT code (104 atoms): 477 s on 16 vCPUs (AMD EPYC).", "RPBE states of a free atom in the DFT code (1 atoms): 9 s on 8 vCPUs (AMD EPYC).", "RPBE relaxation of a bulk metal in the DFT code (1 atoms): 7 s on 8 vCPUs (AMD EPYC).", "PBEsol single point of a clean slab, with the search for lower states, in the DFT code (104 atoms): 476 s on 16 vCPUs (AMD EPYC).", "PBEsol states of a free atom in the DFT code (1 atoms): 10 s on 8 vCPUs (AMD EPYC).", "PBEsol relaxation of a bulk metal in the DFT code (1 atoms): 7 s on 8 vCPUs (AMD EPYC)."]}